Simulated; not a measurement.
{"property": "nucleation of a metal on a surface: a small cluster, flat against heaped", "metal": "Sb", "atoms": 3, "substrate": "bare tetragonal W₂N(001), of the β-Mo₂N type", "series": ["Sb clusters on bare tetragonal W₂N(001), of the β-Mo₂N type, by the number of atoms", "Clusters of 3 atoms on bare tetragonal W₂N(001), of the β-Mo₂N type, by the metal", "Clusters of 3 Sb atoms, by the substrate"], "slab": "The slab was cut from the bulk crystal, with 4 atomic layers. The lowest 2 are held at the bulk's places. Its cell has 96 atoms. This ordered crystal is a model of the cubic phase, whose N atoms are disordered. So a structure in which the slab's atoms have moved far can count some of that gain as binding.", "method": "Plane-wave PAW DFT, with a dipole correction, a 3×3 k-mesh and 0.15 eV of Gaussian smearing, from which the energies are extrapolated to none. PBEsol (cutoff 510 eV) chose the structures. r²SCAN+rVV10 (510 eV) and RPBE (510 eV) relaxed those again wherever they give a value, with no wider search. All are on r²SCAN+rVV10's lattice. In the DFT code each final energy had a search for lower electronic states with collinear spins, which doesn't try every magnetic order. There is no spin–orbit, zero-point or thermal term, and no vibrations were calculated. The free atom is in each method's lowest state, which needn't be the real atom's.", "search": "The learned potentials PET-MAD-S v1.6.0 and PET-OMat-S v1.0.0 (with D3) and a third one relaxed 370 random, grown and altered starts, and any that split or came within 4.3 Å of its periodic image was dropped. PBEsol at 450 eV on a 2×2 k-mesh shifted off Γ began to relax 15 of their low structures, and went on with 7, of which 2 had the full settings. A potential also chose some of the relaxations' steps, but every structure here ends on DFT's own forces (at most 0.06 eV/Å, or 0.08 in the other relaxed methods).", "definitions": "A cluster is heaped if an atom sits on top of others, or stands over 1.2 Å above one and clearly further from the slab, so an upright one counts. Any other is called flat, and can be tilted, puckered or even three-dimensional. Either may be a saddle. One under which a bond of the slab has parted counts apart, as reacted. Reactions, alloying and defects weren't searched for. But for their difference, the energies are of the lower of flat and heaped, and a positive binding is a gain.", "known_errors": "This method missed our own marks against measurements. In r²SCAN+rVV10, dimers' binding on metals had a median error of 47% (0.09 eV; always guessing the measured median gives 34%), too strong in 6 of 14, with the right sign in 10 of 11 changes over 0.1 eV. Lone atoms' binding, nearly all on metals, had a median error of 26% (0.53 eV; always guessing the measured median gives 15%), too strong in 21 of 26, with the right sign in 48 of 62 changes over 0.1 eV. Whether the flat cluster of six is the lower gave the observed wetting in 50 of 59 pairs, and wrongly said 'wets' in 9 and 'does not wet' in 0, while guessing that metals alone are wetted gets 50. No nitride, silica or passivated face was among these. A search of twice the effort from another seed, on 25 random pairs of this sort, ended over 0.1 eV lower for 8 of 129 structures and as much higher for 1 (by at most 1.2 eV, or 11% of that one's binding against free atoms). It found 6 forms that the first hadn't, and missed 3. With a denser mesh (and a metal one layer thicker) or a wider sheet, the binding per atom of 12 clusters of four against free atoms moved by at most 0.09 eV (2%). Heaped less flat moved by at most 0.11 eV (10% of its mean size), but for one case whose new search missed the lowest heap, by 2.0 eV.", "doubts": ["Some of these results are doubtful; see the notes after them."], "energies_eV": {"heaped less flat, for the whole cluster (positive if flat is lower)": {"PBEsol": 3.1, "r²SCAN+rVV10": 3.27, "RPBE": 2.67}, "binding per atom, against lone adatoms": {"PBEsol": -0.81, "r²SCAN+rVV10": -0.82, "RPBE": -0.75}, "binding of the last atom, against a lone adatom": {"PBEsol": -0.11, "r²SCAN+rVV10": -0.15, "RPBE": -0.17}, "binding per atom, against free atoms": {"PBEsol": 4.43, "r²SCAN+rVV10": 4.3, "RPBE": 3.44}}, "agreement_on_the_sign": {"heaped less flat, for the whole cluster (positive if flat is lower)": "all 3 methods agree", "binding per atom, against lone adatoms": "all 3 methods agree"}, "structures_in_PBEsol": {"surface_cell_ang": [[12.1, 0.0], [0.0, 12.1]], "flat": {"shape": "planar", "raised_atoms": 0, "distances_between_neighbours_ang": [2.79, 3.44], "each_atom's_nearest_in_the_slab_ang": ["W 2.79, W 2.92, N 2.94", "W 2.78, W 2.81, N 2.93", "W 2.81, W 2.83, W 2.88, W 2.96"], "heights_over_the_clean_slab's_highest_atom_but_H_ang": [2.18, 2.08, 1.69], "largest_move_of_a_slab_atom_but_H_ang": 0.29, "bader_charge_e": -0.54, "atoms'_Hirshfeld_moments_muB": [0.0, 0.0, 0.0], "moment_of_the_cell_muB": 0.0, "work_function_eV": 4.42, "binding_within_the_cluster_lifted_off_and_frozen_eV": 3.71, "binding_of_that_frozen_cluster_to_the_slab_eV": 9.6, "distance_to_its_periodic_image_ang": 8.3, "atoms_from_its_middle_ang": ["Sb 1.02 -0.42 0.19", "Sb 0.99 2.37 0.10", "Sb -2.01 -1.95 -0.29"], "nearest_slab_atoms_ang": ["W -0.59 2.50 -2.18", "W 2.50 -0.30 -2.17", "W -0.74 -3.55 -2.22", "W 2.40 2.64 -2.31", "W -3.48 -0.47 -2.21", "W -0.53 -0.50 -2.28", "N 0.93 4.18 -2.20", "N 0.95 -2.04 -2.26", "W -3.63 -3.41 -2.31"]}, "heaped": {"shape": "planar", "raised_atoms": 1, "distances_between_neighbours_ang": [2.74, 2.75, 3.06], "each_atom's_nearest_in_the_slab_ang": ["W 5.06", "W 2.80, N 2.83, W 2.84", "N 2.80, W 2.81, W 2.84"], "heights_over_the_clean_slab's_highest_atom_but_H_ang": [4.39, 2.11, 2.12], "largest_move_of_a_slab_atom_but_H_ang": 0.25, "bader_charge_e": -0.34, "atoms'_Hirshfeld_moments_muB": [0.3, 0.0, 0.0], "moment_of_the_cell_muB": 0.4, "work_function_eV": 4.27, "binding_within_the_cluster_lifted_off_and_frozen_eV": 6.0, "binding_of_that_frozen_cluster_to_the_slab_eV": 4.2, "distance_to_its_periodic_image_ang": 9.0, "atoms_from_its_middle_ang": ["Sb 0.01 -0.02 1.52", "Sb 1.53 0.02 -0.76", "Sb -1.54 0.00 -0.76"], "nearest_slab_atoms_ang": ["W 1.45 -1.57 -3.07", "N -3.05 0.02 -3.12", "W -1.39 1.59 -3.07", "N 3.12 -0.01 -3.10", "W 1.57 1.47 -3.19", "W -1.52 -1.46 -3.20"]}}, "lone_adatom": {"binding_against_the_free_atom_eV": {"PBEsol": 5.25, "r²SCAN+rVV10": 5.12, "RPBE": 4.19}, "in_PBEsol": {"each_atom's_nearest_in_the_slab_ang": ["W 2.81, W 2.81, W 2.90, W 2.90"], "heights_over_the_clean_slab's_highest_atom_but_H_ang": [1.68], "largest_move_of_a_slab_atom_but_H_ang": 0.08, "bader_charge_e": -0.34, "atoms'_Hirshfeld_moments_muB": [0.0], "moment_of_the_cell_muB": 0.0, "work_function_eV": 4.21}}, "free_atom's_unpaired_electrons": {"PBEsol": 3.0, "r²SCAN+rVV10": 3.0, "RPBE": 3.0}, "clean_slab_in_PBEsol": {"work_function_eV": 4.0}, "other_runs": "Those of the lone adatom, the clean slab and the other references are in this pair's record of two atoms, and each smaller cluster's in its own.", "notes_on_the_results": {"doubts": ["The clean slab is magnetic in r²SCAN+rVV10, which may be an artefact, and the energies there include whatever of that magnetism the metal quenches."]}, "run_times": ["relaxations with a learned potential, and not DFT, 3 runs (99 atoms): 1 to 14 s each on one shared H100.", "search for a cluster's structures on the learned potential PET-MAD-S v1.6.0 (99 atoms): 779 s on 8 vCPUs (AMD EPYC).", "search for a cluster's structures on the learned potential PET-OMat-S v1.0.0 (99 atoms): 531 s on 8 vCPUs (AMD EPYC).", "PBEsol points of a first look at a cluster, in the DFT code, 4 runs (99 atoms): 136 to 180 s each on 8 vCPUs (AMD EPYC 9755).", "PBEsol points of a first look at a cluster (first steps chosen on PET-MAD-S v1.6.0, corrected to them), in the DFT code, 3 runs (99 atoms): 133 to 194 s each on 8 vCPUs (AMD EPYC 9755).", "PBEsol points of a first look at a cluster (first steps chosen on PET-OMat-S v1.0.0, corrected to them), in the DFT code, 8 runs (99 atoms): 76 to 227 s each on 8 vCPUs (AMD EPYC, AMD EPYC 9755).", "PBEsol points that relax a cluster (first steps chosen on PET-OMat-S v1.0.0, corrected to them), in the DFT code, 3 runs (99 atoms): 192 to 371 s each on 8 vCPUs (AMD EPYC 9755).", "PBEsol points that relax a cluster, in the DFT code, 2 runs (99 atoms): 226 to 799 s each on 8 vCPUs (AMD EPYC).", "PBEsol points that relax a cluster (first steps chosen on PET-MAD-S v1.6.0, corrected to them), in the DFT code (99 atoms): 461 s on 8 vCPUs (AMD EPYC 9755).", "PBEsol points that relax a cluster, with the search for lower states (first steps chosen on PET-OMat-S v1.0.0, corrected to them), in the DFT code, 2 runs (99 atoms): 518 to 886 s each on 32 vCPUs (AMD EPYC).", "r²SCAN+rVV10 points that relax a cluster, with the search for lower states (first steps chosen on PET-OMat-S v1.0.0, corrected to them), in the DFT code, 2 runs (99 atoms): 1,938 to 2,060 s each on 32 vCPUs (AMD EPYC 9755, Intel Xeon).", "RPBE points that relax a cluster, with the search for lower states (first steps chosen on PET-OMat-S v1.0.0, corrected to them), in the DFT code, 2 runs (99 atoms): 488 to 678 s each on 32 vCPUs (Intel Xeon).", "PBEsol single points of a cluster lifted off its slab, with the search for lower states, in the DFT code, 2 runs (3 atoms): 15 to 29 s each on 8 vCPUs (AMD EPYC 9755)."]}